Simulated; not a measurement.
{"property": "cleavage", "host": "Ge", "host_structure": "diamond-cubic", "plane": "(3 1 0)", "series": ["The cleavage of diamond-cubic Ge", "The cleavage of diamond-cubic crystals on (3 1 0)"], "definition": "The work of separation is the energy to part the crystal at a cut, per unit area, and so is the sum of the two new faces' energies. The rigid one moves the two sides apart with no atom relaxed, and the traction is its slope with the opening. The cut is the one with the lowest relaxed work that was found in the plane's own cell, and the lowest work also counts any wider cell that was searched. Griffith's toughness is the stress intensity at which a sharp mode-I crack on this plane releases the lowest work, by anisotropic elasticity in plane strain. It is given as a range over the directions of the crack's front. It leaves out lattice trapping and plastic flow, so a ductile metal's real toughness is far higher. The z axis is the plane's normal, so a slab's upper face is (3 1 0).", "method": "r²SCAN in VASP 6.6.1 (a patched build), on 42 atoms that are 18.9 Å thick, in a cell of 5.68 × 8.98 Å, with about 12.5 Å of vacuum once they're apart. The learned potential PET-MAD ranked 2 cuts of the plane's own cell, and searched the lowest for other forms, in 64 relaxations from shakes and bursts of heat. r²SCAN then relaxed the starts that are listed, and every value and structure here is DFT's. No atom was added or removed, and a reconstruction of a longer period would be missed. Proposed forms in which a layer peels off, or a whole dense plane of a clean face slides onto other sites, were left out, since in a metastable crystal they begin another phase. The slab's middle, with 10 of its atoms, was held as in the crystal. The rest was relaxed on 12 k-points, and the energy is on 32 k-points, with Gaussian smearing of 0.1 eV and, where its faces differ, a dipole correction. A relaxation had that only if the slab has a gap and its two vacuum levels differ by over 1 eV. The closed cell has the same points in the plane, and its cut was opened by lengthening its third vector, with fewer points along that as it opens. All values are from plane waves to 600 eV and the PAW dataset Ge_d_GW. Stresses were corrected for the basis's Pulay stress. Moments, parallel on each face, were tried on the atoms that lose bonds, in the rigid cut and in any low slab with a gap under 0.6 eV. A magnetic state is given if it's over 4 meV lower, so where moments are just setting in, a traction can be too high by a few per cent of the peak. PBEsol and r²SCAN+rVV10 repeated the key energies, and the traction at r²SCAN's peak, as single points on its structures, strained to their own lattices, but for r²SCAN+rVV10, which is on r²SCAN's. HSE06 repeated the relaxed work on the unstrained structures and 6 k-points, with r²SCAN's change to the finer mesh added. The other functionals had the starting moments of r²SCAN's magnetic states, and tried no others. Bader's charges are from critic2. In Si's buckled faces they make the raised atoms positive, though those are usually held to take the electrons, so they aren't a measure of how the dangling bonds are filled. Neighbours are listed out to 3.00 Å, or to 1.22 times the nearest one's distance if that is more, and gaps are those on the k-mesh. There is no spin–orbit coupling, zero-point motion or temperature.", "known_errors": "On the cases calculated so far, the main method missed its check against published measurements, most of them taken from abstracts or at second hand: Griffith's toughness was off by 31% (0.18 MPa√m) at the median of 37 measured planes of brittle crystals, and too low in 25, and the order was right in 92% of the pairs whose measurements differ by over 30%. The plane of lowest toughness was one that is seen to cleave most readily in 36 of 47 crystals. In a sample of planes, a finer k-mesh or a thicker slab moved the work by under 1%, but by 3% where a face reconstructs deeply. Single points in a second code, our DFT code, on the same structures gave most works within 2%, and all within about 4%. With dispersion a slab still attracts its images: twice the vacuum raised such functionals' works by up to 0.013 J/m², which is 3% of a layered crystal's. A harder search of the wider cells was then added wherever a wider form competes, except in metallic elements, but such a plane may have a still lower one. The traction is that of the cut of the lowest rigid work, and on the learned potential another cut's peak is over 10% lower in 4% of planes.", "doubts": ["Some of these results are doubtful; see the notes after them."], "rigid_work_of_separation_J_per_m2": {"r2SCAN": 3.32, "PBEsol": 3.16, "r2SCAN+rVV10": 3.61}, "relaxed_work_of_separation_J_per_m2": {"r2SCAN": 2.46, "PBEsol": 2.22, "r2SCAN+rVV10": 2.74, "HSE06": 2.43}, "agreement_on_the_relaxed_work": "The methods span 0.52 J/m², or 21% of their mean size.", "peak_traction_GPa": {"r2SCAN": 24.5, "PBEsol": 21.8, "r2SCAN+rVV10": 24.8}, "agreement_on_the_traction": "The methods span 3 GPa, or 13% of their mean size.", "opening_at_the_peak_r2SCAN_ang": 0.8, "cut": {"bonds_broken_in_the_cell": "6 Ge–Ge of 2.46 Å", "outermost_atoms": "2 Ge on both faces", "gap_between_its_atomic_planes_ang": 0.9, "bonds_broken_per_nm2": 11.8, "rigid_work_per_broken_bond_r2SCAN_eV": 1.76}, "perfect_crystal_r2SCAN": {"space_group": "Fd-3m (227)", "conventional_cell_to_which_the_indices_refer": {"a_ang": 5.681}, "gap_eV": 0.31, "atoms": [{"element": "Ge", "neighbours_ang": "4 Ge at 2.460", "bader_charge_e": 0.0}]}, "rigid_opening_r2SCAN": {"columns": ["opening_ang", "energy_J_per_m2", "traction_GPa", "gap_eV", "largest_moment_muB"], "rows": ["0 | 0.0 | 0.04 | 0.31 | –", "0.15 | 0.073 | 9.33 | 0.21 | –", "0.3 | 0.265 | 16.0 | 0.1 | –", "0.45 | 0.541 | 20.4 | 0.0 | –", "0.6 | 0.87 | 23.0 | 0.01 | –", "0.8 | 1.349 | 24.5 | 0.0 | –", "1.05 | 1.945 | 22.5 | 0.0 | –", "1.4 | 2.613 | 14.0 | 0.0 | –", "1.9 | 3.007 | 4.47 | 0.0 | –", "2.6 | 3.209 | 1.73 | 0.0 | 0.11", "3.6 | 3.297 | 0.47 | 0.0 | 0.15", "apart | 3.325 | – | 0.0 | 0.16"]}, "starts_on_the_coarser_mesh_r2SCAN": [{"start": "the rigid cut", "work_J_per_m2": 2.61}, {"start": "the rigid cut", "cut": {"bonds_broken_in_the_cell": "6 Ge–Ge of 2.46 Å", "outermost_atoms": "1 Ge on both faces", "shape": "it shares one atomic plane's atoms between the sides"}, "work_J_per_m2": 2.71}, {"start": "the potential's lowest", "work_J_per_m2": 2.46, "ended": "as the one given"}, {"start": "a trial of moments", "work_J_per_m2": 2.61}, {"start": "a shake of the best", "work_J_per_m2": 2.46}], "relaxed_slab_r2SCAN": {"work_function_eV": 4.4, "outermost_atoms_of_either_face": [{"element": "Ge", "depth_ang": 0.0, "moved_outwards_ang": 0.17, "moved_sideways_ang": 0.73, "neighbours_ang": "1 Ge at 2.620, 1 Ge at 2.695, 1 Ge at 2.836", "bader_charge_e": 0.16}, {"element": "Ge", "depth_ang": 0.79, "moved_outwards_ang": -0.62, "moved_sideways_ang": 1.11, "neighbours_ang": "1 Ge at 2.562, 1 Ge at 2.615, 1 Ge at 2.829, 1 Ge at 2.920", "bader_charge_e": 0.09}, {"element": "Ge", "depth_ang": 0.92, "moved_outwards_ang": 0.15, "moved_sideways_ang": 0.54, "neighbours_ang": "1 Ge at 2.562, 1 Ge at 2.575, 1 Ge at 2.595, 1 Ge at 2.836", "bader_charge_e": -0.02}, {"element": "Ge", "depth_ang": 1.05, "moved_outwards_ang": 0.01, "moved_sideways_ang": 0.21, "neighbours_ang": "1 Ge at 2.502, 1 Ge at 2.531, 1 Ge at 2.695, 1 Ge at 2.829", "bader_charge_e": -0.03}, {"element": "Ge", "depth_ang": 1.78, "moved_outwards_ang": 0.18, "moved_sideways_ang": 0.23, "neighbours_ang": "1 Ge at 2.482, 1 Ge at 2.554, 1 Ge at 2.575, 1 Ge at 2.620", "bader_charge_e": -0.06}], "structure": {"cell_ang": [[5.681, 0.0, 0.0], [0.0, 8.982, 0.0], [0.0, 0.0, 30.5]], "atoms_ang": ["Ge 6.330 5.725 6.082", "Ge -2.508 1.134 6.868", "Ge 8.212 7.639 6.998", "Ge 1.488 3.390 7.135", "Ge 11.137 10.718 7.993", "Ge 4.462 6.172 7.864", "Ge 14.266 13.422 8.910", "Ge 7.064 8.999 8.886", "Ge 17.014 16.139 9.807", "Ge 9.965 11.674 9.923", "Ge 19.846 18.875 10.745", "Ge 12.819 14.386 10.691", "Ge 22.770 21.580 11.660", "Ge 15.616 17.071 11.621", "Ge 25.568 24.253 12.528", "Ge 18.460 19.759 12.556", "Ge 28.404 26.948 13.435", "Ge 21.303 22.457 13.435", "Ge 31.245 29.643 14.333", "Ge 24.144 25.151 14.333", "Ge 34.085 32.337 15.232", "Ge 26.984 27.846 15.232", "Ge 36.926 35.032 16.130", "Ge 29.825 30.541 16.130", "Ge 39.766 37.727 17.028", "Ge 32.665 33.236 17.028", "Ge 42.609 40.424 17.907", "Ge 35.501 35.931 17.935", "Ge 45.454 43.113 18.842", "Ge 38.300 38.603 18.803", "Ge 48.250 45.797 19.772", "Ge 41.224 41.309 19.718", "Ge 51.105 48.510 20.540", "Ge 44.055 44.044 20.656", "Ge 54.005 51.185 21.577", "Ge 46.804 46.762 21.553", "Ge 56.607 54.011 22.599", "Ge 49.932 49.466 22.470", "Ge 59.582 56.793 23.328", "Ge 52.858 52.545 23.465", "Ge 63.577 59.050 23.595", "Ge 54.740 54.458 24.382"]}}, "notes_on_the_results": {"doubts": ["From either of two starts, a single point for PBEsol's value kept under half the moments of the state that it repeats, so it may be another magnetic state's.", "r²SCAN gave no result in the wider cells, so a reconstruction may have been missed. Our computing time ended before its runs did.", "A form in a wider cell had already reached a work about 6% lower, on the coarser mesh. So the relaxed work isn't this plane's lowest, and no toughness is given."]}, "run_times": ["r²SCAN relaxation of the crystal, in VASP (2 atoms): 154 s on 16 vCPUs (AMD EPYC).", "a search of cuts and their faces on the learned potential PET-MAD (42 atoms): 375 s on 16 vCPUs (AMD EPYC).", "r²SCAN relaxation of a slab, in VASP, 19 runs (42 to 84 atoms): 4,697 to 23,478 s each on 32 vCPUs (AMD EPYC, Intel Xeon).", "r²SCAN trial of moments, in VASP, 5 runs (42 to 84 atoms): 3,108 to 28,826 s each on 32 vCPUs (AMD EPYC, Intel Xeon).", "r²SCAN relaxation of a slab, from a shake, in VASP (42 atoms): 6,331 s on 32 vCPUs (Intel Xeon).", "r²SCAN single point of a slab, in VASP, 5 runs (42 atoms): 989 to 6,004 s each on 32 vCPUs (AMD EPYC, Intel Xeon).", "r²SCAN single point of the closed cell, in VASP, 2 runs (42 atoms): 349 to 1,777 s each on 32 vCPUs (AMD EPYC, Intel Xeon).", "r²SCAN single point of a partly opened cut, in VASP, 10 runs (42 atoms): 3,695 to 20,497 s each on 32 vCPUs (AMD EPYC, Intel Xeon).", "PBEsol relaxation of the crystal, in VASP (2 atoms): 26 s on 16 vCPUs (AMD EPYC).", "PBEsol single point of the closed cell, in VASP (42 atoms): 853 s on 32 vCPUs (AMD EPYC).", "PBEsol single point of a slab, in VASP, 3 runs (42 atoms): 2,422 to 5,329 s each on 32 vCPUs (AMD EPYC).", "PBEsol single point of a partly opened cut, in VASP (42 atoms): 1,720 s on 32 vCPUs (AMD EPYC).", "r²SCAN+rVV10 single point of the closed cell, in VASP (42 atoms): 1,632 s on 32 vCPUs (AMD EPYC).", "r²SCAN+rVV10 single point of a slab, in VASP, 2 runs (42 atoms): 2,866 to 3,814 s each on 32 vCPUs (AMD EPYC).", "r²SCAN+rVV10 single point of a partly opened cut, in VASP (42 atoms): 2,120 s on 32 vCPUs (Intel Xeon).", "HSE06 single point of the closed cell, in VASP (42 atoms): 7,578 s on 32 vCPUs (AMD EPYC).", "HSE06 single point of a slab, in VASP (42 atoms): 24,078 s on 32 vCPUs (AMD EPYC).", "a search of faces in a wider cell on the learned potential PET-MAD, 6 runs (84 atoms): 1,703 to 5,402 s each on 16 vCPUs (AMD EPYC, Intel Xeon).", "r²SCAN phonons and stiffness of the unstrained crystal, in VASP (32 atoms): 3,230 s on 32 vCPUs (AMD EPYC)."]}